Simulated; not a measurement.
{"material": "Immm Nb₃B₄(001) on P4₂/mnm MgF₂(110)", "family": "metals on semiconductors and insulators", "design": {"substrate": "MgF2", "film": "Nb3B4", "fit": 1}, "method": "One abrupt interface between two stoichiometric slabs in vacuum, at 0 K, with the film strained to the substrate. Indices are on the axes of each space group's standard setting. Each crystal was relaxed beforehand in r²SCAN+rVV10 in VASP. The learned potential PET-MAD ranked its faces and endings, and with D3 chose the arrangement, and but for magnetic metals and some other magnets set the film's thinning and inner displacements and each slab's far face, which DFT holds as they are. r²SCAN+rVV10 in our DFT code (PAW, 480 eV, dipole correction) relaxed up to 6 Å on each side of the interface, and the same atoms of each slab alone, for up to three pairs of endings. The values are those of the pair with the highest work of separation less the cost of its two cuts, which is the potential's less what the bare slabs gain in DFT. Band edges are those of the unstrained bulk crystals in HSE06, plus any spin–orbit shift from r²SCAN in VASP, lined up by the atoms' potentials in each slab's middle, and followed to the interface along any field there.", "check_against_measurements": {"summary": "The barriers were compared with published measurements on 249 pairs, whatever face was measured and with a pair's two barriers related by its measured gap, and were 0.45 eV off for electrons and 0.53 for holes (root mean square), with the largest misses on wide gaps. Their differences between two substrates under one metal beat predicting none, though for electrons only narrowly without the gaps of over 5 eV, but those between two metals on one substrate didn't: they were 0.44 eV off against 0.38, though 70% of those measured at 0.2 eV or more had the right sign. The works were compared with those of 62 pairs, mostly from liquid drops on ceramics or glass and then raised by 28% (the median by which the solid metals' calculated surface energies exceed their liquids' measured surface tensions), and were 0.76 J/m² too high on average, most of all on nitrides, SiC and diamond, and their differences were worse than predicting none (1.04 against 0.54 J/m²). The dipole is unchecked. Where two metals' barriers were calculated to differ by 0.65 eV or more, the measured difference was typically a third of that, so a ranking of metals is the calculation's, and may not hold in real contacts. The 25 electron barriers that were calculated at 0.6 eV or less, with 1.5 eV or more for holes, were 0.5 eV too low on average. About a fifth of the library was added after this comparison: most of its magnets, ordered alloys and semimetals, every crystal of over 24 atoms, and those with Pr, Nd or a noble gas. Eleven electron barriers with those metals, seven of them Cr's, were then 0.77 eV off, or 0.43 without Cr on BN, which was 2.2 eV too low. Three more were stopped unfinished.", "properties": {"electron barrier": {"bar": "missed, with an error in a change of substrate of 0.63 eV, against a bar of 0.40 and 1.31 for predicting no change", "least_change_taken_as_resolved": "0.65 eV"}, "hole barrier": {"bar": "missed, with an error in a change of substrate of 0.80 eV, against a bar of 0.40 and 1.71 for predicting no change", "least_change_taken_as_resolved": "0.8 eV"}}, "failed": {"a barrier's change between two metals on one substrate": "an error of 0.44 eV, against a bar of 0.40 and 0.38 for predicting no change", "work of separation": "an error in a change of 1.04 J/m², against a bar of 0.45 and 0.54 for predicting no change"}}, "known_limit": "Against measurements of liquid metals on crystals with a gap, this method's works of separation did worse than predicting no change. They are those of ideal, clean faces, and can be many times the measured ones, above all on diamond, SiC and nitrides.", "warnings": ["Nothing tests how far the two crystals would react in time, or whether this interface could be grown. Other faces, endings or oxygen contents can give very different values."], "substrate": {"formula": "MgF2", "space_group": "P4_2/mnm", "lattice_lengths_A": [4.586, 4.586, 3.027], "face": "(110)", "cells_in_the_ending": 1, "outer_planes_before_relaxing": "F, Mg₂F₂ at 1.3 Å, F at 2.6 Å", "on_the_relaxed_bare_face": "each element's outermost atom lies at a depth of 0.0 Å for F and 1.1 Å for Mg", "hse06_gap_eV": 9.63, "r2scan_rvv10_gap_without_spin_orbit_coupling_eV": 8.14, "spin_orbit_coupling_included": false, "bare_ionisation_energy_eV": 11.37, "bare_electron_affinity_eV": 1.74}, "film": {"formula": "Nb3B4", "space_group": "Immm", "lattice_lengths_A": [3.141, 3.298, 14.069], "face": "(001)", "cells_in_the_ending": 1, "outer_planes_before_relaxing": "Nb, B at 0.7 Å, B at 1.7 Å, Nb at 2.6 Å", "on_the_relaxed_bare_face": "each element's outermost atom lies at a depth of 0.0 Å for Nb and 0.7 Å for B", "note": "The lattice lengths are the unstrained crystal's, and the bare levels the strained film's.", "bare_work_function_eV": 4.32}, "fit": "2 cells of Nb₃B₄(001) on 1 of MgF₂(110), with [100] along [001], in 19.6 Å² and 64 atoms; the film is strained by −1.7% and −3.6% in the plane and +1.4% along its normal", "values": {"electron_barrier_eV": 2.62, "hole_barrier_eV": 7.01, "work_of_separation_J_per_m2": 1.11, "shortest_distance_across_A": 2.17, "interface_dipole_eV": -0.04}, "standard_errors": {}, "definitions": {"electron_barrier_eV": "The substrate's conduction edge less the Fermi level.", "hole_barrier_eV": "The Fermi level less the substrate's valence edge.", "work_of_separation_J_per_m2": "The energy to part the interface into two relaxed slabs, with the film still strained.", "shortest_distance_across_A": "The shortest distance between an atom of the substrate and one of the film.", "interface_dipole_eV": "How far joining raises the film's levels against the substrate's, from where a common vacuum level puts them."}, "search": ["the learned potential PET-MAD, with D3's dispersion, relaxed 32 placings, and has a work of separation of 0.98 J/m² for this one", "MgF₂ ends, before relaxing and in one cell of its face, in F, Mg₂F₂ at 1.3 Å, F at 2.6 Å", "Nb₃B₄ ends, before relaxing and in one cell of its face, in Nb, B at 0.7 Å, B at 1.7 Å, Nb at 2.6 Å"], "other_endings": [], "bonding": "shortest distance across 2.17 Å (Nb–F, the film's atom first); contacts within 1.17 times their covalent radii and 0.7 Å of both atoms' shortest: Nb–F 5.1 per nm² at 2.17 Å, Nb–Mg 5.1 per nm² at 3.51 Å", "structure": {"cell_A": [[3.027, 0.0, 0.0], [0.0, 6.486, 0.0], [0.0, 0.0, 48.0]], "symbols": "F Mg Mg F F F F Mg Mg F F F F Mg Mg F F F F Mg Mg F F F F Mg Mg F F F F Mg Mg F F F Nb B B Nb B B Nb Nb B B Nb B B Nb Nb B B Nb B B Nb Nb B B Nb B B Nb", "substrate_atoms": 36, "positions_from_the_learned_potential_A": [[3.02, 0.01, 7.35], [0.0, 3.24, 8.76], [1.51, 0.0, 8.5], [1.52, 2.02, 8.55], [1.52, 4.47, 8.54], [3.02, 6.48, 9.91], [3.03, 3.25, 10.66], [0.0, 0.0, 11.88], [1.51, 3.24, 11.96], [1.51, 5.2, 11.92], [1.51, 1.29, 11.91], [0.0, 3.24, 13.21], [0.0, 0.0, 13.9], [0.0, 3.24, 15.18], [1.51, 0.0, 15.18], [1.51, 1.96, 15.18], [1.51, 4.52, 15.18], [0.0, 0.0, 16.46], [0.0, 3.24, 17.14], [0.0, 0.0, 18.42], [1.51, 3.24, 18.42], [1.51, 5.21, 18.42], [1.51, 1.28, 18.42], [0.0, 3.24, 19.7], [0.0, 0.0, 20.38], [3.03, 3.24, 21.65], [1.51, 6.48, 21.64], [1.51, 1.96, 21.7], [1.51, 4.52, 21.7], [0.0, 6.48, 22.96], [0.0, 3.25, 23.65], [0.0, 0.0, 24.91], [1.52, 3.24, 24.9], [1.52, 5.21, 24.96], [1.52, 1.28, 24.95], [0.0, 3.24, 26.2], [1.53, 1.61, 40.65], [0.02, 6.47, 39.92], [1.53, 6.48, 38.98], [0.02, 1.61, 38.06], [1.53, 6.48, 37.15], [0.02, 3.24, 36.2], [1.53, 1.61, 35.44], [0.02, 6.48, 33.59], [1.53, 1.62, 32.84], [0.01, 1.61, 31.89], [1.53, 3.24, 30.96], [0.01, 1.62, 30.04], [1.53, 1.62, 29.11], [0.02, 3.23, 28.32], [1.53, 4.86, 40.65], [0.02, 3.23, 39.92], [1.53, 3.23, 38.98], [0.02, 4.86, 38.06], [1.53, 3.23, 37.15], [0.02, 6.48, 36.2], [1.53, 4.86, 35.44], [0.02, 3.23, 33.59], [1.53, 4.86, 32.84], [0.01, 4.86, 31.89], [1.53, 6.48, 30.98], [0.01, 4.85, 30.04], [1.53, 4.84, 29.11], [0.02, 6.48, 28.41]], "relaxed_positions_A": [[3.02, 0.01, 7.35], [0.0, 3.24, 8.76], [1.51, 0.0, 8.5], [1.52, 2.02, 8.55], [1.52, 4.47, 8.54], [3.02, 6.48, 9.91], [3.03, 3.25, 10.66], [0.0, 0.0, 11.88], [1.51, 3.24, 11.96], [1.51, 5.2, 11.92], [1.51, 1.29, 11.91], [0.0, 3.24, 13.21], [0.0, 0.0, 13.9], [0.0, 3.24, 15.18], [1.51, 0.0, 15.18], [1.51, 1.96, 15.18], [1.51, 4.52, 15.18], [0.0, 0.0, 16.46], [0.0, 3.24, 17.14], [0.0, 0.0, 18.42], [1.51, 3.24, 18.42], [1.51, 5.21, 18.42], [1.51, 1.28, 18.42], [0.0, 3.24, 19.7], [0.0, 0.0, 20.38], [3.03, 3.24, 21.66], [1.51, 6.49, 21.68], [1.51, 1.96, 21.67], [1.51, 4.52, 21.67], [0.0, 6.48, 22.96], [0.0, 3.24, 23.64], [-0.0, -0.0, 24.95], [1.52, 3.24, 24.91], [1.51, 5.2, 24.9], [1.51, 1.29, 24.9], [0.0, 3.24, 26.23], [1.52, 1.62, 40.76], [0.01, 6.48, 40.04], [1.52, 6.48, 39.1], [0.01, 1.62, 38.17], [1.52, 6.48, 37.26], [0.01, 3.24, 36.31], [1.53, 1.62, 35.56], [0.01, 6.48, 33.71], [1.53, 1.62, 32.92], [0.01, 1.61, 31.98], [1.53, 3.24, 31.05], [0.01, 1.63, 30.1], [1.53, 1.64, 29.2], [0.01, 3.24, 28.4], [1.52, 4.86, 40.76], [0.01, 3.23, 40.04], [1.52, 3.24, 39.1], [0.01, 4.86, 38.17], [1.52, 3.24, 37.26], [0.01, 6.48, 36.31], [1.53, 4.86, 35.56], [0.01, 3.24, 33.71], [1.53, 4.86, 32.92], [0.01, 4.86, 31.98], [1.53, 6.48, 31.05], [0.01, 4.85, 30.1], [1.53, 4.83, 29.2], [0.01, 6.48, 28.46]], "largest_force_eV_per_A": 0.024}, "run_times": ["structure search with the learned potential PET-MAD and D3 (64 atoms): 136 s on 16 vCPUs (AMD EPYC).", "r²SCAN+rVV10 potentials and edges of a bulk crystal in our DFT code (6 atoms): 3 s on 16 vCPUs (AMD EPYC).", "HSE06 band edges of a bulk crystal in our DFT code (6 atoms): 5 s on 16 vCPUs (Intel Xeon).", "r²SCAN+rVV10 relaxation of a slab in our DFT code, 3 runs (28 to 64 atoms): 26 to 198 s each on 16 vCPUs (AMD EPYC, Intel Xeon).", "r²SCAN+rVV10 single point of a slab in our DFT code, 3 runs (28 to 64 atoms): 24 to 151 s each on 16 vCPUs (AMD EPYC, Intel Xeon)."]}